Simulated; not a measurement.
{"series": "Core-level shifts of the host's atoms around an interstitial guest next to a vacancy of Sb in zinc-blende GaSb", "what_changes": "the guest and the charge, and with them at times the shape or the kind of site", "about": "These values are gathered from the members' own records, and the series may have further members that aren't given here. A pair of members is compared in the methods that have both. The methods disagree on it if two put it in opposite orders, each by more than any stated margin, and it's otherwise too close to tell if one is within that margin. Signs are counted likewise. A percentage is null where the mean size is within the margin. Agreement between methods doesn't show that they're right.", "quantities": [{"quantity": "the Ga 2p shift of the defect's own Ga, or else of the one whose bonds it changes most, or if our count of bonds finds none, of the one within 5.5 Å that has the largest initial-state shift, against its own site in the perfect crystal (or, if it's on none, the mean of the sites), in eV", "methods_and_checks": ["Each is a ΔSCF shift in VASP, with a whole core hole, on r²SCAN's structure in a cell of 216 sites, and is positive for a higher binding energy. A small v is a vacancy. This method missed its lab check: r²SCAN's shifts of hosts' atoms were a mean 56% off those measured for the same bonds at surfaces, at interfaces and in films, mostly too large at charged defects and too small at neutral ones, and its shifts of guests were 89% off. That of Si–H in silicon had the wrong sign, and no metal's line was checked. With one k-point, atoms that should be alike beside a deep defect in silicon can differ in their places and shifts, and the most shifted of them is the one given. This host's narrow gap probably gives it the same error."], "members": [{"member": "v_Sb–H_i(+2)", "note": "The Ga is on or near a site of its own, 1.6 Å from the nearest part of the defect, and has 1 H at 1.59 Å and 3 Sb at 2.66 Å.", "r²SCAN": 0.22, "HSE06": 0.22, "PBEsol": 0.19}, {"member": "v_Sb–H_i(0)", "note": "The Ga is on or near a site of its own, 1.6 Å from the nearest part of the defect, and has 1 H at 1.57 Å and 3 Sb at 2.64 to 2.66 Å. Another Ga shifts the other way, by +0.29 eV in r²SCAN.", "r²SCAN": -0.29, "HSE06": -0.3, "PBEsol": -0.28}], "agreement": {"margin": 0.1, "all methods": {"on_each_member's_sign": {"agree": 2, "disagree": 0}, "on_each_pair's_order": {"agree": 1, "disagree": 0}}, "HSE06 against r²SCAN": {"on_each_member's_sign": {"agree": 2, "disagree": 0}, "on_each_pair's_order": {"agree": 1, "disagree": 0}, "mean_difference": -0.005, "mean_absolute_difference_as_percent_of_the_mean_size": 2.0, "mean_absolute_difference_in_changes_between_members_as_percent_of_their_mean_size": 2.0}, "PBEsol against r²SCAN": {"on_each_member's_sign": {"agree": 2, "disagree": 0}, "on_each_pair's_order": {"agree": 1, "disagree": 0}, "mean_difference": -0.01, "mean_absolute_difference_as_percent_of_the_mean_size": 7.8, "mean_absolute_difference_in_changes_between_members_as_percent_of_their_mean_size": 7.8}}}, {"quantity": "the Sb 3d shift of the defect's own Sb, or else of the one whose bonds it changes most, or if our count of bonds finds none, of the one within 5.5 Å that has the largest initial-state shift, against its own site in the perfect crystal (or, if it's on none, the mean of the sites), in eV", "methods_and_checks": ["Each is a ΔSCF shift in VASP, with a whole core hole, on r²SCAN's structure in a cell of 216 sites, and is positive for a higher binding energy. A small v is a vacancy. This method missed its lab check: r²SCAN's shifts of hosts' atoms were a mean 56% off those measured for the same bonds at surfaces, at interfaces and in films, mostly too large at charged defects and too small at neutral ones, and its shifts of guests were 89% off. That of Si–H in silicon had the wrong sign, and no metal's line was checked. With one k-point, atoms that should be alike beside a deep defect in silicon can differ in their places and shifts, and the most shifted of them is the one given. This host's narrow gap probably gives it the same error."], "members": [{"member": "v_Sb–H_i(+2)", "note": "The Sb is on or near a site of its own, 4.4 Å from the nearest part of the defect, and has 4 Ga at 2.61 to 2.69 Å. It was chosen for its initial-state shift.", "r²SCAN": 0.47, "HSE06": 0.5, "PBEsol": 0.44}, {"member": "v_Sb–H_i(0)", "note": "The Sb is on or near a site of its own, 4.4 Å from the nearest part of the defect, and has 4 Ga at 2.61 to 2.69 Å. It was chosen for its initial-state shift.", "r²SCAN": 0.13, "HSE06": 0.14, "PBEsol": 0.1}], "agreement": {"margin": 0.1, "all methods": {"on_each_member's_sign": {"agree": 1, "disagree": 0, "too_close_to_tell": 1}, "on_each_pair's_order": {"agree": 1, "disagree": 0}}, "HSE06 against r²SCAN": {"on_each_member's_sign": {"agree": 2, "disagree": 0}, "on_each_pair's_order": {"agree": 1, "disagree": 0}, "mean_difference": 0.02, "mean_absolute_difference_as_percent_of_the_mean_size": 6.7, "mean_absolute_difference_in_changes_between_members_as_percent_of_their_mean_size": 5.9}, "PBEsol against r²SCAN": {"on_each_member's_sign": {"agree": 1, "disagree": 0, "too_close_to_tell": 1}, "on_each_pair's_order": {"agree": 1, "disagree": 0}, "mean_difference": -0.03, "mean_absolute_difference_as_percent_of_the_mean_size": 10.0, "mean_absolute_difference_in_changes_between_members_as_percent_of_their_mean_size": 0.0}}}]}